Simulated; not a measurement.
{"reaction": "Ti(CH3)Cl3 + SiH2I2 → Ti(CH3)Cl2I + SiH2ClI", "what": "Exchange of ligands in the gas: Cl on Ti changes places with I on the Si of SiH2I2.", "about": "One reaction of two uncharged molecules in the gas. The first is a precursor for atomic layer or chemical vapour deposition, a fragment of one or the product of its earlier exchanges, and the other a co-reactant, etchant, by-product or radical that it may meet. Such reactions run where doses overlap, and are only analogues of those on a surface. The reaction was listed by rule, so the same pair may react faster in another way, and its molecules may never have been made. Each is taken as a monomer, though some, such as BH3 and many of Al's, dimerise. Formulas show which atoms are joined, and no multiple bonds.", "method": {"program": "PySCF 2.15.1, in Gaussian basis sets with density fitting. Elements beyond Kr have scalar-relativistic core potentials, and lighter ones no relativity.", "search": "The learned potential OrbMol-v2 searched each molecule's shapes, conformers and spins. It sought the path from random guesses with the bonds half made, and by drawing the free molecules together, and followed each saddle down on both sides. Isomers of one complex are taken to interconvert freely.", "structures": "The lowest few forms of each molecule and the lowest path's saddles were relaxed in ωB97X-D3(BJ), in def2-TZVP with def2-SVP on C and H. So were that path's intermediates, and the reactants' complex and the deepest one where the potential binds them by over 34 kJ/mol, in one whole spin. That functional also gave the harmonic vibrations (by finite differences), the dipoles, the Mayer bond orders and the Hirshfeld charges, whose free atoms are spherical, spin-restricted Hartree–Fock ones.", "energies": "Single points on those structures in def2-TZVPD, with no counterpoise correction. ωB97M-V is the main method, and each molecule has the spin that is lowest in it. Open shells are unrestricted, and so is a singlet saddle, pair's complex or molecule with a partly filled d shell, where ωB97X-D3(BJ) finds that lower. Those states were tested for stability only in that functional, from which the others start. The d⁰ molecules of Cr, Ru and Os were tested too, unless a doubt says otherwise, but are taken as open shells only where all four functionals prefer that by 8 kJ/mol or more, since exact exchange favours it. Other singlet molecules are restricted and untested. r²SCAN has no exact exchange, and usually puts barriers too low. Spin–orbit coupling is left out, but for the levels of free O, OH and halogen atoms, which are from separate first-order PBE0 runs in our DFT code.", "CCSD(T)": "On restricted Hartree–Fock orbitals with a frozen core, in def2-TZVPP, plus MP2's change on going to def2-QZVPP. It isn't extrapolated to a complete basis. Transition metals' outer s and p shells, and the d shells of Ga to Br and In to I, are correlated in these valence bases with no counterpoise correction, which overbinds their saddles and complexes (by up to 26 kJ/mol, or 39%, in a few tests in MP2).", "thermal_terms": "Ideal gases at 1 bar, of rigid rotors with unscaled harmonic vibrations, each in one conformer. The entropy of modes under about 100 cm⁻¹ is damped by Grimme's formula. All the methods share these terms.", "rates": "Transition-state theory from the free reactants over each saddle, with Eckart's tunnelling. That is in series with their meeting, as hard spheres 5 Å across, and with the products' parting, by detailed balance with such a meeting (or for a single product, with its falling apart at kT/h). They're forward rates, in the limit of high pressure, with any complex in a steady state. An error of 10 kJ/mol changes one eightfold at 300 °C. The shared entropies' error can be tenfold too, and isn't in the spread."}, "known_errors": ["Against measurements on small molecules, ωB97M-V missed three of our five marks. Its reaction enthalpies are off by 7 kJ/mol on average (8%) in 27 cases with no transition metal, which passed, and by 20 (24%) in 14 with one, which missed. Its 16 rates of abstraction are off threefold on average, which passed. Its 12 other rates are off twentyfold, and their changes between like cases by 106%, which missed. The worst are its only two of transition metals: Ti(NMe2)4 with NH3 is ten million times too slow, for no known reason, and Fe(CO)4 with H2, which changes spin, 20,000 times too fast. Its 20 activation energies are off by 7 kJ/mol (42%), which missed. In that order CCSD(T), which lacks that Ti case, is off by 6%, 16%, elevenfold, eightfold and 21%. Four more cases have no calculated rate. Nearly all the rates are of silanes and germanes, and none is of Mo, W, Ru, Rh or Ir, nor of an exchange between centres, a silylation, an addition to an oxo or a transfer of O.", "In 47 random cases with a rate, most of them small, a separate search from other random starts gave one over ten times higher in 1 (2%), by 300,000 times, and over ten times lower in 2.", "DFT refines only the potential's lowest saddle for a stage, unless that fails. "], "molecules": {"Ti(CH3)Cl3": {"spin": "singlet", "reacting_bonds": ["Ti–Cl 2.17 Å, order 1.15"], "dipole_D": 1.74, "symmetry_number": 3}, "SiH2I2": {"spin": "singlet", "reacting_bonds": ["Si–I 2.41 Å, order 1.18"], "charges_e": ["Si +0.24"], "dipole_D": 0.84, "symmetry_number": 2}, "Ti(CH3)Cl2I": {"spin": "singlet", "reacting_bonds": ["Ti–I 2.52 Å, order 1.22"], "dipole_D": 1.67, "symmetry_number": 1}, "SiH2ClI": {"spin": "singlet", "reacting_bonds": ["Si–Cl 2.04 Å, order 1.18"], "charges_e": ["Si +0.30"], "dipole_D": 1.06, "symmetry_number": 1}}, "reaction_enthalpy_at_298_K_kJ_mol": {"ωB97M-V": 1.8, "PW6B95-D3(BJ)": -0.4, "PBE0-D3(BJ)": 1.8, "r²SCAN-D4": -0.1, "CCSD(T)": -3.7, "range": "5.5 kJ/mol, of values near zero", "signs": "too near zero to tell"}, "of_which_zero_point_kJ_mol": 0.5, "reaction_entropy_at_298_K_J_mol_K": 13.6, "ωB97M-V_reaction_free_energy_at_1_bar_kJ_mol": {"100 °C": -3.2, "200 °C": -4.5, "300 °C": -5.7, "400 °C": -6.9}, "paths": [{"whole_spin": "singlet", "tries": 192, "path": "The lowest found. A lower one may exist.", "stages": [{"saddle_between": "the reactants' complex and the products' complex, by descents in DFT", "imaginary_mode_cm-1": "111i", "enthalpy_over_the_free_reactants_at_298_K_kJ_mol": {"ωB97M-V": 95.4, "PW6B95-D3(BJ)": 81.5, "PBE0-D3(BJ)": 82.6, "r²SCAN-D4": 91.5, "CCSD(T)": 90.0, "range": "13.9 kJ/mol, 16% of their mean size", "signs": "agree"}, "of_which_zero_point_kJ_mol": 3.9, "entropy_at_298_K_J_mol_K": -179.7, "parting": ["Ti–Cl 2.50 Å, order 0.55", "Si–I 2.71 Å, order 0.64"], "forming": ["Ti–I 2.70 Å, order 0.78", "Si–Cl 2.28 Å, order 0.70"], "charge_on_the_first_reactants_atoms_e": -0.03, "structure_Å": "Ti 0.00 0.00 0.00; C -1.29 0.11 -1.56; H -2.01 0.90 -1.30; H -1.82 -0.84 -1.72; H -0.72 0.40 -2.46; Cl 1.22 1.72 -0.59; Cl -1.84 -1.32 1.04; Cl 1.28 -1.73 -0.28; I -2.50 0.40 5.19; Si -1.75 -0.99 3.30; H -2.94 -1.88 3.32; H -0.53 -1.73 3.65; I -0.33 1.14 2.42"}]}], "rates": {"°C": [100, 200, 300, 400], "log10_rate_constant_cm3_per_molecule_and_s": {"ωB97M-V": [-29.2, -26.3, -24.4, -23.0], "PW6B95-D3(BJ)": [-27.3, -24.8, -23.1, -21.9], "PBE0-D3(BJ)": [-27.5, -24.9, -23.2, -22.0], "r²SCAN-D4": [-28.7, -25.9, -24.0, -22.7], "CCSD(T)": [-28.5, -25.7, -23.9, -22.6], "range": [1.9, 1.5, 1.3, 1.1]}, "ωB97M-V_log10_chance_per_collision": [-19.6, -16.7, -14.8, -13.5], "ωB97M-V_limited_at_300_°C_by": "a saddle", "ωB97M-V_tunnelling_factor_at_the_highest_saddle": [1.0, 1.0, 1.0, 1.0]}, "run_times": ["search over shapes, conformers and spins, with the learned potential OrbMol-v2, 4 runs (5 to 8 atoms): 13 to 46 s each on 4 vCPUs (AMD EPYC, Intel Xeon).", "ωB97X-D3(BJ) relaxations and vibrations, and single points in four functionals, in PySCF, 2 runs (8 atoms): 237 to 263 s each on 8 vCPUs (AMD EPYC).", "ωB97X-D3(BJ) relaxations and vibrations, and single points in four functionals, in PySCF, 2 runs (5 atoms): 95 to 118 s each on 4 vCPUs (AMD EPYC).", "search for a reaction's path, with the learned potential OrbMol-v2, 2 runs (13 atoms): 256 to 506 s each on 16 vCPUs (AMD EPYC).", "ωB97X-D3(BJ) saddle search and vibrations, and single points in four functionals, in PySCF (13 atoms): 2,892 s on 16 vCPUs (Intel Xeon).", "CCSD(T) in a triple-zeta basis, and MP2 in that and a quadruple-zeta one, in PySCF (13 atoms): 8,292 s on 32 vCPUs (AMD EPYC).", "CCSD(T) in a triple-zeta basis, and MP2 in that and a quadruple-zeta one, in PySCF, 2 runs (5 to 8 atoms): 122 to 796 s each on 8 vCPUs (AMD EPYC).", "CCSD(T) in a triple-zeta basis, and MP2 in that and a quadruple-zeta one, in PySCF (8 atoms): 860 s on 16 vCPUs (AMD EPYC).", "CCSD(T) in a triple-zeta basis, and MP2 in that and a quadruple-zeta one, in PySCF (5 atoms): 82 s on 4 vCPUs (AMD EPYC)."]}